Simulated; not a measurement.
{"material": "I4₁/amd Sn(100) on Pnma CaSc₂O₄(100)", "family": "metals on semiconductors and insulators", "design": {"substrate": "CaSc2O4", "film": "Sn", "fit": 1}, "method": "One abrupt interface between two stoichiometric slabs in vacuum, at 0 K, with the film strained to the substrate. Indices are on the axes of each space group's standard setting. Each crystal was relaxed beforehand in r²SCAN+rVV10 in VASP. The learned potential PET-MAD ranked its faces and endings, and with D3 chose the arrangement, and but for magnetic metals and some other magnets set the film's thinning and inner displacements and each slab's far face, which DFT holds as they are. r²SCAN+rVV10 in our DFT code (PAW, 480 eV, dipole correction) relaxed up to 6 Å on each side of the interface, and the same atoms of each slab alone, for up to three pairs of endings. The values are those of the pair with the highest work of separation less the cost of its two cuts, which is the potential's less what the bare slabs gain in DFT. Band edges are those of the unstrained bulk crystals in HSE06, plus any spin–orbit shift from r²SCAN in VASP, lined up by the atoms' potentials in each slab's middle, and followed to the interface along any field there.", "check_against_measurements": {"summary": "The barriers were compared with published measurements on 249 pairs, whatever face was measured and with a pair's two barriers related by its measured gap, and were 0.45 eV off for electrons and 0.53 for holes (root mean square), with the largest misses on wide gaps. Their differences between two substrates under one metal beat predicting none, though for electrons only narrowly without the gaps of over 5 eV, but those between two metals on one substrate didn't: they were 0.44 eV off against 0.38, though 70% of those measured at 0.2 eV or more had the right sign. The works were compared with those of 62 pairs, mostly from liquid drops on ceramics or glass and then raised by 28% (the median by which the solid metals' calculated surface energies exceed their liquids' measured surface tensions), and were 0.76 J/m² too high on average, most of all on nitrides, SiC and diamond, and their differences were worse than predicting none (1.04 against 0.54 J/m²). The dipole is unchecked. Where two metals' barriers were calculated to differ by 0.65 eV or more, the measured difference was typically a third of that, so a ranking of metals is the calculation's, and may not hold in real contacts. The 25 electron barriers that were calculated at 0.6 eV or less, with 1.5 eV or more for holes, were 0.5 eV too low on average. About a fifth of the library was added after this comparison: most of its magnets, ordered alloys and semimetals, every crystal of over 24 atoms, and those with Pr, Nd or a noble gas. Eleven electron barriers with those metals, seven of them Cr's, were then 0.77 eV off, or 0.43 without Cr on BN, which was 2.2 eV too low. Three more were stopped unfinished.", "properties": {"electron barrier": {"bar": "missed, with an error in a change of substrate of 0.63 eV, against a bar of 0.40 and 1.31 for predicting no change", "least_change_taken_as_resolved": "0.65 eV"}, "hole barrier": {"bar": "missed, with an error in a change of substrate of 0.80 eV, against a bar of 0.40 and 1.71 for predicting no change", "least_change_taken_as_resolved": "0.8 eV"}}, "failed": {"a barrier's change between two metals on one substrate": "an error of 0.44 eV, against a bar of 0.40 and 0.38 for predicting no change", "work of separation": "an error in a change of 1.04 J/m², against a bar of 0.45 and 0.54 for predicting no change"}}, "known_limit": "Against measurements of liquid metals on crystals with a gap, this method's works of separation did worse than predicting no change. They are those of ideal, clean faces, and can be many times the measured ones, above all on diamond, SiC and nitrides.", "warnings": ["Only those faces of CaSc₂O₄ that have small cells were tried, so it may have one of lower energy.", "Nothing tests how far the two crystals would react in time, or whether this interface could be grown. Other faces, endings or oxygen contents can give very different values."], "caution": "Some of these results are doubtful; see the notes after them.", "substrate": {"formula": "CaSc2O4", "space_group": "Pnma", "lattice_lengths_A": [9.422, 3.139, 11.103], "face": "(100)", "cells_in_the_ending": 1, "outer_planes_before_relaxing": "Ca, O at 0.3 Å, O at 1.1 Å, Sc₂O at 1.6 Å (the cut goes through a plane of Ca₂, and leaves it partly filled, with Ca)", "on_the_relaxed_bare_face": "each element's outermost atom lies at a depth of 0.0 Å for Ca, 0.1 Å for O and 1.3 Å for Sc", "hse06_gap_eV": 5.2, "r2scan_rvv10_gap_without_spin_orbit_coupling_eV": 3.99, "spin_orbit_coupling_included": false, "bare_ionisation_energy_eV": 5.53, "bare_electron_affinity_eV": 0.33}, "film": {"formula": "Sn", "space_group": "I4_1/amd", "lattice_lengths_A": [5.836, 5.836, 3.185], "face": "(100)", "cells_in_the_ending": 1, "outer_planes_before_relaxing": "Sn₂, Sn₂ at 2.9 Å", "note": "The lattice lengths are the unstrained crystal's, and the bare levels the strained film's.", "bare_work_function_eV": 4.07}, "fit": "2 cells of Sn(100) on 1 of CaSc₂O₄(100), with [001] along [010], in 34.9 Å² and 72 atoms; the film is strained by −1.4% and −4.9% in the plane and +2.5% along its normal", "values": {"electron_barrier_eV": 2.29, "hole_barrier_eV": 2.9, "work_of_separation_J_per_m2": 0.76, "shortest_distance_across_A": 2.19, "interface_dipole_eV": 1.45}, "standard_errors": {}, "definitions": {"electron_barrier_eV": "The substrate's conduction edge less the Fermi level.", "hole_barrier_eV": "The Fermi level less the substrate's valence edge.", "work_of_separation_J_per_m2": "The energy to part the interface into two relaxed slabs, with the film still strained.", "shortest_distance_across_A": "The shortest distance between an atom of the substrate and one of the film.", "interface_dipole_eV": "How far joining raises the film's levels against the substrate's, from where a common vacuum level puts them."}, "search": ["the learned potential PET-MAD, with D3's dispersion, relaxed 32 placings, and has a work of separation of 0.77 J/m² for this one", "CaSc₂O₄ ends, before relaxing and in one cell of its face, in Ca, O at 0.3 Å, O at 1.1 Å, Sc₂O at 1.6 Å (the cut goes through a plane of Ca₂, and leaves it partly filled, with Ca)", "Sn ends, before relaxing and in one cell of its face, in Sn₂, Sn₂ at 2.9 Å"], "other_endings": [], "bonding": "shortest distance across 2.19 Å (Sn–O, the film's atom first); contacts within 1.17 times their covalent radii and 0.7 Å of both atoms' shortest: Sn–O 2.9 per nm² at 2.19 Å, Sn–Ca 5.7 per nm² at 3.30 Å, Sn–Sc 2.9 per nm² at 3.47 Å", "structure": {"cell_A": [[3.139, 0.0, 0.0], [0.0, 11.103, 0.0], [0.0, 0.0, 43.2]], "symbols": "Ca O O Sc O Sc O O Sc Sc O O O Ca Ca O O Sc O Sc O O Sc Sc O O O Ca Ca O O Sc O Sc O O Sc Sc O O O Ca Ca O O O Sc Sc O O Sc Sc O O O Ca Sn Sn Sn Sn Sn Sn Sn Sn Sn Sn Sn Sn Sn Sn Sn Sn", "substrate_atoms": 56, "positions_from_the_learned_potential_A": [[2.36, 9.28, 6.77], [0.79, 7.64, 6.91], [0.79, 10.88, 7.47], [2.35, 1.17, 8.18], [2.36, 4.76, 8.08], [2.35, 6.74, 8.07], [0.78, 2.29, 8.65], [2.36, 8.76, 9.04], [0.79, 4.31, 9.27], [0.79, 9.88, 9.62], [0.79, 6.43, 9.53], [2.36, 0.26, 9.95], [2.35, 3.62, 10.75], [0.78, 1.82, 11.12], [2.36, 7.18, 11.15], [0.78, 9.2, 11.54], [0.78, 5.81, 12.31], [2.35, 4.36, 12.73], [2.35, 0.84, 12.73], [2.35, 9.86, 12.82], [0.78, 3.15, 13.29], [2.35, 7.95, 13.68], [0.78, 1.25, 14.15], [0.78, 6.74, 14.24], [0.78, 10.26, 14.24], [2.35, 5.29, 14.66], [2.35, 1.92, 15.45], [0.78, 3.85, 15.79], [2.35, 9.4, 15.89], [0.78, 7.47, 16.23], [0.78, 10.84, 17.02], [2.35, 1.19, 17.44], [2.35, 4.71, 17.44], [2.35, 6.8, 17.53], [0.78, 2.4, 18.0], [2.35, 8.7, 18.39], [0.78, 4.31, 18.86], [0.78, 9.91, 18.95], [0.78, 6.4, 18.95], [2.35, 0.26, 19.37], [2.35, 3.63, 20.14], [0.79, 1.65, 20.47], [2.36, 7.34, 20.56], [0.78, 9.18, 20.94], [0.78, 5.81, 21.72], [2.35, 0.89, 22.15], [2.35, 4.35, 22.08], [2.35, 9.84, 22.39], [0.78, 3.19, 22.7], [2.35, 7.85, 23.03], [0.78, 1.18, 23.52], [0.78, 6.73, 23.53], [0.78, 10.32, 23.6], [2.35, 5.28, 24.07], [2.35, 1.98, 24.85], [0.78, 3.85, 24.95], [0.87, 7.09, 36.43], [2.17, 9.87, 36.43], [2.42, 9.86, 33.44], [0.62, 7.09, 33.44], [0.77, 7.1, 30.27], [2.21, 9.87, 30.46], [2.32, 9.75, 27.54], [0.71, 7.09, 27.08], [0.87, 1.54, 36.43], [2.17, 4.32, 36.43], [2.42, 4.31, 33.44], [0.62, 1.54, 33.44], [0.77, 1.53, 30.46], [2.16, 4.31, 30.54], [2.33, 4.42, 27.75], [2.36, 1.52, 26.97]], "relaxed_positions_A": [[2.36, 9.28, 6.77], [0.79, 7.64, 6.91], [0.79, 10.88, 7.47], [2.35, 1.17, 8.18], [2.36, 4.76, 8.08], [2.35, 6.74, 8.07], [0.78, 2.29, 8.65], [2.36, 8.76, 9.04], [0.79, 4.31, 9.27], [0.79, 9.88, 9.62], [0.79, 6.43, 9.53], [2.36, 0.26, 9.95], [2.35, 3.62, 10.75], [0.78, 1.82, 11.12], [2.36, 7.18, 11.15], [0.78, 9.2, 11.54], [0.78, 5.81, 12.31], [2.35, 4.36, 12.73], [2.35, 0.84, 12.73], [2.35, 9.86, 12.82], [0.78, 3.15, 13.29], [2.35, 7.95, 13.68], [0.78, 1.25, 14.15], [0.78, 6.74, 14.24], [0.78, 10.26, 14.24], [2.35, 5.29, 14.66], [2.35, 1.92, 15.45], [0.78, 3.85, 15.79], [2.35, 9.4, 15.89], [0.78, 7.47, 16.23], [0.78, 10.84, 17.02], [2.35, 1.19, 17.44], [2.35, 4.71, 17.44], [2.35, 6.8, 17.53], [0.78, 2.4, 18.0], [2.35, 8.7, 18.39], [0.78, 4.31, 18.86], [0.78, 9.91, 18.95], [0.78, 6.4, 18.95], [2.35, 0.26, 19.37], [2.35, 3.63, 20.14], [0.78, 1.65, 20.48], [2.35, 7.34, 20.57], [0.78, 9.18, 20.94], [0.78, 5.81, 21.73], [2.35, 0.88, 22.14], [2.35, 4.36, 22.08], [2.35, 9.83, 22.4], [0.78, 3.19, 22.69], [2.35, 7.84, 23.02], [0.78, 1.18, 23.52], [0.78, 6.74, 23.56], [0.78, 10.32, 23.6], [2.35, 5.27, 24.07], [2.35, 1.97, 24.85], [0.78, 3.84, 24.94], [0.88, 7.11, 36.43], [2.18, 9.89, 36.43], [2.43, 9.88, 33.44], [0.63, 7.1, 33.44], [0.8, 7.13, 30.11], [2.3, 9.89, 30.48], [2.33, 9.73, 27.59], [0.77, 7.11, 27.0], [0.88, 1.56, 36.43], [2.18, 4.33, 36.43], [2.43, 4.33, 33.44], [0.63, 1.55, 33.44], [0.78, 1.55, 30.33], [2.21, 4.33, 30.56], [2.34, 4.48, 27.78], [2.34, 1.53, 27.0]], "largest_force_eV_per_A": 0.066}, "notes_on_the_results": {"warnings": ["CaSc₂O₄'s bare levels, and so the dipole, are those of its partly filled plane, and may be far from a real surface's. So may the line-up, where the crystals hardly bond.", "The joined cell has rearranged, moving an atom of Sn in Sn by 1.4 Å, and another search could end elsewhere.", "In the joined cell, through much of the slab of Sn, some distances between neighbours have changed by about 0.4 Å beyond any strain, so it may no longer have the structure that is named."]}, "run_times": ["structure search with the learned potential PET-MAD and D3 (72 atoms): 107 s on 16 vCPUs (Intel Xeon).", "r²SCAN+rVV10 potentials and edges of a bulk crystal in our DFT code (28 atoms): 17 s on 16 vCPUs (Intel Xeon).", "HSE06 band edges of a bulk crystal in our DFT code (28 atoms): 17 s on 60 vCPUs (AMD EPYC).", "r²SCAN+rVV10 relaxation of a slab in our DFT code, 3 runs (16 to 72 atoms): 70 to 403 s each on 16 vCPUs (Intel Xeon).", "r²SCAN+rVV10 single point of a slab in our DFT code, 3 runs (16 to 72 atoms): 20 to 382 s each on 16 vCPUs (AMD EPYC, Intel Xeon)."]}